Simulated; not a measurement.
{"series": "Selective deposition: HfCl₄ [hafnium tetrachloride] on a layer of each inhibitor on amorphous WO₃ with 4.1 OH per nm² (a model of tungsten's native oxide)", "what_changes": "the inhibitor", "about": "These values are gathered from the members' own records, and the series may have further members that aren't given here. A pair of members is compared in the methods that have both. The methods disagree on it if two put it in opposite orders, each by more than any stated margin, and it's otherwise too close to tell if one is within that margin. Signs are counted likewise. A percentage is null where the mean size is within the margin. Agreement between methods doesn't show that they're right.", "quantities": [{"quantity": "the whole precursor's adsorption energy on the full layer, in eV", "methods_and_checks": ["Plane-wave PAW DFT on slabs in the DFT code. Learned potentials proposed the structures, r²SCAN+rVV10 converged them, and any other method is a single point on those. Energies have no zero-point terms. Each member has the fastest of its searched reactions, by transition-state theory at 250 °C and 10 Pa, so the sort can change along the series. A product can fall back until its by-product leaves, or until a further step uses it up, which is assumed to take a second. An H atom that splits off an arriving molecule on a metal is assumed not to return. The layer is one packing in a small periodic cell, on an ideal slab, and a missing molecule repeats in every cell. A real layer has a range of gaps, and boundaries and dirt, and can spread aside to make room. A co-reactant can also change it, as by hydrolysing a silane's remaining ligands. So these numbers don't say whether a real film grows. No barrier in a layer has been checked against a measurement. Forty cases on layers were searched again, from another seed and with twice the effort. In r²SCAN+rVV10, 76 bound states moved by 0.06 eV on average (5% of the binding), and three were lower by 0.2 to 0.9 eV. 126 reactions' tops moved by 0.15 eV (13% of their mean distance from the gas's level): 12 were lower by 0.2 to 1.3 eV, and 14 higher by 0.2 to 1.0. So the fastest rate at 250 °C moved over a hundredfold on 17 of 75 faces. Both searches share their potentials and their rules for sites, and can miss the same path. These are calculated steps on ideal slabs, and no forecast of whether or where a film grows, even where the methods agree. A rule that we built on such steps called 22 of 50 published cases of selective deposition rightly (44%), where always saying “no selectivity” gets 25."], "members": [{"member": "AcOH [acetic acid]", "r²SCAN+rVV10": -1.44, "rev-vdW-DF2": -1.14, "optB88-vdW": -1.43, "HSE06-D3(BJ)": -1.46, "ωB97M-V": -1.57}, {"member": "BuPO₃H₂ [butylphosphonic acid]", "r²SCAN+rVV10": -1.2, "rev-vdW-DF2": -0.96, "optB88-vdW": -1.23, "HSE06-D3(BJ)": -1.28, "ωB97M-V": -1.24}, {"member": "Si(nPr)(OMe)₃ [trimethoxy(propyl)silane]", "r²SCAN+rVV10": -0.99, "rev-vdW-DF2": -0.73, "optB88-vdW": -1.01, "HSE06-D3(BJ)": -0.98, "ωB97M-V": -1.1}, {"member": "SiMe₂(NMe₂)₂ [bis(dimethylamino)dimethylsilane]", "r²SCAN+rVV10": -1.33, "rev-vdW-DF2": -1.09, "optB88-vdW": -1.33, "HSE06-D3(BJ)": -1.39, "ωB97M-V": -1.48}, {"member": "SiMe₃(NMe₂) [(dimethylamino)trimethylsilane]", "r²SCAN+rVV10": -0.41, "rev-vdW-DF2": -0.35, "optB88-vdW": -0.55, "HSE06-D3(BJ)": -0.55, "ωB97M-V": -0.48}, {"member": "hexyne [3-hexyne]", "r²SCAN+rVV10": -0.61, "rev-vdW-DF2": -0.34, "optB88-vdW": -0.63, "HSE06-D3(BJ)": -0.57}], "agreement": {"margin": 0.1, "all methods": {"on_each_member's_sign": {"agree": 6, "disagree": 0}, "on_each_pair's_order": {"agree": 12, "disagree": 0, "too_close_to_tell": 3}}, "rev-vdW-DF2 against r²SCAN+rVV10": {"on_each_member's_sign": {"agree": 6, "disagree": 0}, "on_each_pair's_order": {"agree": 13, "disagree": 0, "too_close_to_tell": 2}, "mean_difference": 0.228, "mean_absolute_difference_as_percent_of_the_mean_size": 22.9, "mean_absolute_difference_in_changes_between_members_as_percent_of_their_mean_size": 17.4}, "optB88-vdW against r²SCAN+rVV10": {"on_each_member's_sign": {"agree": 6, "disagree": 0}, "on_each_pair's_order": {"agree": 12, "disagree": 0, "too_close_to_tell": 3}, "mean_difference": -0.0333, "mean_absolute_difference_as_percent_of_the_mean_size": 3.7, "mean_absolute_difference_in_changes_between_members_as_percent_of_their_mean_size": 11.2}, "HSE06-D3(BJ) against r²SCAN+rVV10": {"on_each_member's_sign": {"agree": 6, "disagree": 0}, "on_each_pair's_order": {"agree": 13, "disagree": 0, "too_close_to_tell": 2}, "mean_difference": -0.0417, "mean_absolute_difference_as_percent_of_the_mean_size": 5.9, "mean_absolute_difference_in_changes_between_members_as_percent_of_their_mean_size": 16.1}, "ωB97M-V against r²SCAN+rVV10": {"on_each_member's_sign": {"agree": 5, "disagree": 0}, "on_each_pair's_order": {"agree": 9, "disagree": 0, "too_close_to_tell": 1}, "mean_difference": -0.1, "mean_absolute_difference_as_percent_of_the_mean_size": 9.3, "mean_absolute_difference_in_changes_between_members_as_percent_of_their_mean_size": 11.7}}}, {"quantity": "the energy of the fastest reaction's top on the full layer, from the reactants, in eV"}, {"quantity": "the whole precursor's adsorption energy on the layer with one molecule missing, in eV", "methods_and_checks": ["Plane-wave PAW DFT on slabs in the DFT code. Learned potentials proposed the structures, r²SCAN+rVV10 converged them, and any other method is a single point on those. Energies have no zero-point terms. Each member has the fastest of its searched reactions, by transition-state theory at 250 °C and 10 Pa, so the sort can change along the series. A product can fall back until its by-product leaves, or until a further step uses it up, which is assumed to take a second. An H atom that splits off an arriving molecule on a metal is assumed not to return. The layer is one packing in a small periodic cell, on an ideal slab, and a missing molecule repeats in every cell. A real layer has a range of gaps, and boundaries and dirt, and can spread aside to make room. A co-reactant can also change it, as by hydrolysing a silane's remaining ligands. So these numbers don't say whether a real film grows. No barrier in a layer has been checked against a measurement. Forty cases on layers were searched again, from another seed and with twice the effort. In r²SCAN+rVV10, 76 bound states moved by 0.06 eV on average (5% of the binding), and three were lower by 0.2 to 0.9 eV. 126 reactions' tops moved by 0.15 eV (13% of their mean distance from the gas's level): 12 were lower by 0.2 to 1.3 eV, and 14 higher by 0.2 to 1.0. So the fastest rate at 250 °C moved over a hundredfold on 17 of 75 faces. Both searches share their potentials and their rules for sites, and can miss the same path. These are calculated steps on ideal slabs, and no forecast of whether or where a film grows, even where the methods agree. A rule that we built on such steps called 22 of 50 published cases of selective deposition rightly (44%), where always saying “no selectivity” gets 25."], "members": [{"member": "AcOH [acetic acid]", "r²SCAN+rVV10": -1.51, "rev-vdW-DF2": -1.19, "optB88-vdW": -1.42, "HSE06-D3(BJ)": -1.51}, {"member": "BuPO₃H₂ [butylphosphonic acid]", "r²SCAN+rVV10": -1.17, "rev-vdW-DF2": -0.92, "optB88-vdW": -1.14, "HSE06-D3(BJ)": -1.27, "ωB97M-V": -1.24}, {"member": "Si(nPr)(OMe)₃ [trimethoxy(propyl)silane]", "r²SCAN+rVV10": -1.59, "rev-vdW-DF2": -1.3, "optB88-vdW": -1.59, "HSE06-D3(BJ)": -1.62, "ωB97M-V": -1.73}, {"member": "SiMe₂(NMe₂)₂ [bis(dimethylamino)dimethylsilane]", "r²SCAN+rVV10": -2.06, "rev-vdW-DF2": -1.73, "optB88-vdW": -2.02, "HSE06-D3(BJ)": -2.06}, {"member": "SiMe₃(NMe₂) [(dimethylamino)trimethylsilane]", "r²SCAN+rVV10": -1.15, "rev-vdW-DF2": -0.94, "optB88-vdW": -1.21, "HSE06-D3(BJ)": -1.28, "ωB97M-V": -1.27}, {"member": "hexyne [3-hexyne]", "r²SCAN+rVV10": -1.03, "rev-vdW-DF2": -0.73, "optB88-vdW": -1.08, "HSE06-D3(BJ)": -0.93}], "agreement": {"margin": 0.1, "all methods": {"on_each_member's_sign": {"agree": 6, "disagree": 0}, "on_each_pair's_order": {"agree": 12, "disagree": 0, "too_close_to_tell": 3}}, "rev-vdW-DF2 against r²SCAN+rVV10": {"on_each_member's_sign": {"agree": 6, "disagree": 0}, "on_each_pair's_order": {"agree": 13, "disagree": 0, "too_close_to_tell": 2}, "mean_difference": 0.283, "mean_absolute_difference_as_percent_of_the_mean_size": 20.0, "mean_absolute_difference_in_changes_between_members_as_percent_of_their_mean_size": 12.0}, "optB88-vdW against r²SCAN+rVV10": {"on_each_member's_sign": {"agree": 6, "disagree": 0}, "on_each_pair's_order": {"agree": 12, "disagree": 0, "too_close_to_tell": 3}, "mean_difference": 0.00833, "mean_absolute_difference_as_percent_of_the_mean_size": 3.2, "mean_absolute_difference_in_changes_between_members_as_percent_of_their_mean_size": 15.4}, "HSE06-D3(BJ) against r²SCAN+rVV10": {"on_each_member's_sign": {"agree": 6, "disagree": 0}, "on_each_pair's_order": {"agree": 13, "disagree": 0, "too_close_to_tell": 2}, "mean_difference": -0.0267, "mean_absolute_difference_as_percent_of_the_mean_size": 4.2, "mean_absolute_difference_in_changes_between_members_as_percent_of_their_mean_size": 21.7}, "ωB97M-V against r²SCAN+rVV10": {"on_each_member's_sign": {"agree": 3, "disagree": 0}, "on_each_pair's_order": {"agree": 2, "disagree": 0, "too_close_to_tell": 1}, "mean_difference": -0.11, "mean_absolute_difference_as_percent_of_the_mean_size": 8.4, "mean_absolute_difference_in_changes_between_members_as_percent_of_their_mean_size": 15.9}}}, {"quantity": "the energy of the fastest reaction's top on the layer with one molecule missing, from the reactants, in eV"}]}